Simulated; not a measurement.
{"title": "B dissolved in CsCl-type RuSi, between its sites and at its vacancies", "series": ["B in silicides, at vacancies", "B in silicides, between the sites", "Light impurities in CsCl-type RuSi, at Ru vacancies", "Light impurities in CsCl-type RuSi, at Si vacancies", "Light impurities in CsCl-type RuSi, between the sites"], "method": "Plane-wave PAW DFT in VASP 6.6.1, in a neutral periodic cell of the ideal crystal, of fixed size, with no spin–orbit coupling. The supercells have no spin, though PBEsol tested the guest's main structures for a moment. The learned potentials PET-OMat-S 1.0 and PET-MAD-S 1.6 proposed structures and shaped the optimiser's steps, and give none of the values. r²SCAN relaxed them with quicker settings: a coarse 2×2×2 k-mesh, a smearing of 0.2 eV, a cutoff of 400 eV, and softer PAW datasets, some with fewer semicore shells. Those also gave the guest's force constants, by central differences with the host held still. Its final energies are single points at 500 eV, with the recommended or harder datasets, on a 5×5×5 mesh in the coarse mesh's density (Harris's energy), extrapolated from a smearing of 0.1 eV to none. For those each structure was given any symmetry that it had within 0.1 Å, and stretched to those datasets' lattice, which was relaxed at 800 eV. r²SCAN+rVV10, PBEsol and RPBE gave single points at those structures on the coarse mesh, stretched to each one's own lattice (for r²SCAN+rVV10 only to first order, by the pressure), and take r²SCAN's correction for the mesh and its force constants. Each relaxed its own gases and elements.", "search": "Each potential relaxed the guest from starts all over the crystal and within 2.8 Å of each vacancy, and shook the lowest forms. Forms with a neighbour of another element in the vacancy, and the guest at that neighbour's site, were also sought. r²SCAN screened the unlike low ones by single points, and relaxed the likeliest. A lower form can be missed, and the guest meets no other defect or guest. Twenty random cases were searched again, harder and from another seed but with the same potentials. They gave no lower interstitial, and one trap that was 0.04 eV lower. ", "definitions": "A solution energy is that of putting one guest atom in the crystal, in the lowest form found, and is positive where that costs energy. It's static unless it has the zero-point energies, of the guest and the gas alone. At a vacancy the guest may take the empty site or lie beside it, and the removed atom joins its own pure element (hexagonal close-packed Ru; diamond-cubic Si), so those energies are lower in a crystal that is poor in that element, and the sites are not for one equilibrium. A binding energy is that gained when an interstitial guest meets a vacancy that is already there. A solubility is the guests per host atom in equilibrium with 1 bar of each named gas, for an ideal gas and guests that don't meet. Above about −2 it only says how far the guest's activity must fall for the solution to be dilute, and any compound that the guest forms with the host would cap it. Values at a temperature count the guest's own harmonic vibrations and its equivalent places, but not the host's vibrations, expansion, melting or changes of phase, which can be worth a decade or two. A relaxation volume is the defect's swelling of the crystal at a fixed shape: the rise in the cell's pressure times its volume, over the bulk modulus for an even scaling of the perfect crystal. A free crystal's can differ much where the crystal is anisotropic or its atoms shift under pressure, and a small one even in sign. The strain energy is roughly what the even swelling would release, and hasn't been taken off.", "known_errors": "We found no sound measurement for this sort of guest and host, so these values are unchecked. In tests, a still finer mesh moved solution and binding energies by up to 0.07 eV (6%) in eight cases, harder datasets at 600 eV by up to 0.04 eV (1%) in six, and a self-consistent density moved five solution energies by up to 0.03 eV (1%). Seventeen metals' vacancies were within 3% of a second program's. The fine mesh's own correction can be 0.6 eV (20 to 60%), so the other methods, which borrow it, aren't wholly independent. The cell's size wasn't tested. Relaxation volumes come from the coarse mesh, and were up to 12% off for five interstitials, and probably about 20% for copper's vacancy, though one doubtful test gave 50%.", "host": {"name": "CsCl-type RuSi", "structure": "CsCl type", "space_group": "Pm-3m (221)", "r²SCAN lattice constants, Å": [2.916, 2.916, 2.916], "r²SCAN bulk modulus, under a uniform stretch with no relaxation, GPa": 280, "supercell": "108 sites, about 12 Å or more from their images", "formation energy, eV per atom": {"r²SCAN": -0.64, "r²SCAN+rVV10": -0.66, "PBEsol": -0.72, "RPBE": -0.61}, "r²SCAN mean Bader charges, e": {"Ru": -0.78, "Si": 0.78}}, "forms": {"as an interstitial": {"solution energy, eV": {"from α-rhombohedral B": {"static": {"r²SCAN": 2.78, "r²SCAN+rVV10": 2.82, "PBEsol": 2.69, "RPBE": 2.49}}, "from B₂H₆, leaving H₂": {"static": {"r²SCAN": 2.9, "r²SCAN+rVV10": 2.86, "PBEsol": 2.74, "RPBE": 2.63}, "with zero-point energies": {"r²SCAN": 2.6, "r²SCAN+rVV10": 2.55, "PBEsol": 2.45, "RPBE": 2.33}}}, "agreement": "r²SCAN, r²SCAN+rVV10, PBEsol and RPBE put the static solution energy from α-rhombohedral B from 2.49 to 2.82 eV, a spread of 12% of r²SCAN's value.", "log₁₀ of the solubility in this form": {"under B₂H₆ and H₂": {"100 °C": {"r²SCAN": -31.6, "r²SCAN+rVV10": -31.1, "PBEsol": -29.6, "RPBE": -28.1}, "400 °C": {"r²SCAN": -15.3, "r²SCAN+rVV10": -14.9, "PBEsol": -14.2, "RPBE": -13.3}, "800 °C": {"r²SCAN": -7.5, "r²SCAN+rVV10": -7.4, "PBEsol": -6.9, "RPBE": -6.3}}}, "r²SCAN's lowest form": {"form": "The guest lies 1.46 Å from the nearest site, which is one of Si.", "guest's nearest atoms' distances, Å": {"Si": [1.86, 1.86], "Ru": [2.13, 2.13, 2.13, 2.13]}, "guest's Bader charge, e": -1.45, "guest's Bader volume, Å³": 9.2, "quanta of the guest's vibrations, meV": [78, 78, 118], "relaxation volume, Å³": 12.0, "strain energy of the fixed cell, eV": 0.09, "atoms around the guest (x y z from it, Å)": "Si 0.00 1.86 0.00; Si 0.00 -1.86 0.00; Ru -1.51 0.00 1.51; Ru 1.51 0.00 -1.51; Ru -1.51 0.00 -1.51; Ru 1.51 0.00 1.51; Si 0.00 -1.48 2.94; Si -2.94 -1.48 0.00; Si 0.00 1.48 -2.94; Si 2.94 1.48 0.00; Si 0.00 -1.48 -2.94; Si 2.94 -1.48 0.00; Si 0.00 1.48 2.94; Si -2.94 1.48 0.00"}}, "at the Ru vacancy": {"lone vacancy's formation energy, eV": {"r²SCAN": 1.98, "r²SCAN+rVV10": 2.07, "PBEsol": 2.04, "RPBE": 1.89}, "solution energy, with the making of the vacancy, eV": {"from α-rhombohedral B": {"static": {"r²SCAN": 4.07, "r²SCAN+rVV10": 4.17, "PBEsol": 4.01, "RPBE": 3.73}}, "from B₂H₆, leaving H₂": {"static": {"r²SCAN": 4.2, "r²SCAN+rVV10": 4.21, "PBEsol": 4.07, "RPBE": 3.87}, "with zero-point energies": {"r²SCAN": 3.88, "r²SCAN+rVV10": 3.89, "PBEsol": 3.76, "RPBE": 3.57}}}, "binding energy, eV": {"static": {"r²SCAN": 0.69, "r²SCAN+rVV10": 0.72, "PBEsol": 0.72, "RPBE": 0.64}, "with zero-point energies": {"r²SCAN": 0.7, "r²SCAN+rVV10": 0.73, "PBEsol": 0.73, "RPBE": 0.65}}, "agreement": "r²SCAN, r²SCAN+rVV10, PBEsol and RPBE put the static binding energy from 0.64 to 0.72 eV, a spread of 12% of r²SCAN's value.", "log₁₀ of the vacancies per host atom that would trap half of the guests": {"100 °C": {"r²SCAN": -10.7, "r²SCAN+rVV10": -11.1, "PBEsol": -11.0, "RPBE": -10.0}, "400 °C": {"r²SCAN": -6.5, "r²SCAN+rVV10": -6.7, "PBEsol": -6.7, "RPBE": -6.1}, "800 °C": {"r²SCAN": -4.5, "r²SCAN+rVV10": -4.7, "PBEsol": -4.7, "RPBE": -4.3}}, "in r²SCAN": {"form": "The guest lies 1.24 Å from the nearest site, which is one of Si. Sites with no atom of their own within 0.7 Å: Si (1.2 Å from the guest), Ru (3.4 Å from the guest). An atom of Si (1.9 Å from the guest) lies off the sites, or shares one.", "guest's nearest atoms' distances, Å": {"Si": [1.93, 1.94], "Ru": [2.09, 2.13, 2.13, 2.17]}, "guest's Bader charge, e": -1.18, "guest's Bader volume, Å³": 9.0, "quanta of the guest's vibrations, meV": [75, 77, 99], "relaxation volume, Å³": 4.4, "strain energy of the fixed cell, eV": 0.01, "atoms around the guest (x y z from it, Å)": "Si 0.50 -0.50 -1.80; Si 0.05 -0.05 1.94; Ru -1.47 1.47 0.23; Ru 1.54 1.46 0.22; Ru -1.46 -1.54 0.22; Ru 1.53 -1.53 0.20; Si -2.85 -0.04 -1.26; Si 0.04 2.85 -1.26; Si 0.08 -2.99 -1.30; Si 2.99 -0.08 -1.30; Si 0.05 2.89 1.70; Si -2.89 -0.05 1.70; Ru -1.42 1.42 -2.73; Ru -1.41 -1.53 -2.73; Ru 1.53 1.41 -2.73; Si 2.99 -0.04 1.69; Si 0.04 -2.99 1.69"}}, "at the Si vacancy": {"lone vacancy's formation energy, eV": {"r²SCAN": 0.21, "r²SCAN+rVV10": 0.39, "PBEsol": 0.89, "RPBE": 0.44}, "solution energy, with the making of the vacancy, eV": {"from α-rhombohedral B": {"static": {"r²SCAN": 1.58, "r²SCAN+rVV10": 1.67, "PBEsol": 1.9, "RPBE": 1.61}}, "from B₂H₆, leaving H₂": {"static": {"r²SCAN": 1.71, "r²SCAN+rVV10": 1.71, "PBEsol": 1.95, "RPBE": 1.75}, "with zero-point energies": {"r²SCAN": 1.36, "r²SCAN+rVV10": 1.36, "PBEsol": 1.61, "RPBE": 1.41}}}, "binding energy, eV": {"static": {"r²SCAN": 1.41, "r²SCAN+rVV10": 1.54, "PBEsol": 1.68, "RPBE": 1.32}, "with zero-point energies": {"r²SCAN": 1.45, "r²SCAN+rVV10": 1.58, "PBEsol": 1.72, "RPBE": 1.37}}, "agreement": "r²SCAN, r²SCAN+rVV10, PBEsol and RPBE put the static binding energy from 1.32 to 1.68 eV, a spread of 26% of r²SCAN's value.", "log₁₀ of the vacancies per host atom that would trap half of the guests": {"100 °C": {"r²SCAN": -20.3, "r²SCAN+rVV10": -22.1, "PBEsol": -24.0, "RPBE": -19.2}, "400 °C": {"r²SCAN": -11.7, "r²SCAN+rVV10": -12.7, "PBEsol": -13.8, "RPBE": -11.1}, "800 °C": {"r²SCAN": -7.7, "r²SCAN+rVV10": -8.4, "PBEsol": -9.0, "RPBE": -7.3}}, "in r²SCAN": {"form": "The guest lies 0.87 Å from the nearest site, which is one of Si. Site with no atom of its own within 0.7 Å: Si (0.9 Å from the guest).", "guest's nearest atoms' distances, Å": {"Ru": [2.13, 2.13, 2.13, 2.13], "Si": [2.16]}, "guest's Bader charge, e": -0.15, "guest's Bader volume, Å³": 8.3, "quanta of the guest's vibrations, meV": [47, 69, 69], "relaxation volume, Å³": -0.7, "strain energy of the fixed cell, eV": 0.0, "atoms around the guest (x y z from it, Å)": "Ru 0.56 -1.45 -1.45; Ru 0.56 1.45 1.45; Ru 0.56 -1.45 1.45; Ru 0.56 1.45 -1.45; Si 2.16 0.00 0.00; Si -0.92 -2.88 0.00; Si -0.92 0.00 2.88; Si -0.92 0.00 -2.88; Si -0.92 2.88 0.00; Ru -2.38 1.49 -1.49; Ru -2.38 -1.49 -1.49; Ru -2.38 1.49 1.49; Ru -2.38 -1.49 1.49"}}}, "run_times": ["a perfect crystal, relaxed in r²SCAN in VASP, 5 runs (2 to 12 atoms): 43 to 417 s each on 32 vCPUs (AMD EPYC, Intel Xeon).", "a perfect crystal, relaxed in PBEsol in VASP, 4 runs (2 to 12 atoms): 35 to 209 s each on 32 vCPUs (AMD EPYC, Intel Xeon).", "a perfect crystal, relaxed in RPBE in VASP, 4 runs (2 to 12 atoms): 33 to 324 s each on 32 vCPUs (AMD EPYC, Intel Xeon).", "a perfect crystal, relaxed in r²SCAN+rVV10 in VASP, 4 runs (2 to 12 atoms): 77 to 400 s each on 32 vCPUs (AMD EPYC, Intel Xeon).", "a reference gas, relaxed in r²SCAN in VASP, with its vibrations, 2 runs (2 to 8 atoms): 197 to 926 s each on 16 vCPUs (AMD EPYC).", "a reference gas, relaxed in PBEsol in VASP, with its vibrations, 2 runs (2 to 8 atoms): 195 to 347 s each on 16 vCPUs (AMD EPYC).", "a reference gas, relaxed in RPBE in VASP, with its vibrations, 2 runs (2 to 8 atoms): 90 to 338 s each on 16 vCPUs (AMD EPYC).", "a reference gas, relaxed in r²SCAN+rVV10 in VASP, with its vibrations, 2 runs (2 to 8 atoms): 550 to 2,376 s each on 16 vCPUs (AMD EPYC).", "single points in r²SCAN and r²SCAN+rVV10 in VASP, with Bader charges by critic2, and r²SCAN's levels on the fine mesh, 7 runs (107 to 109 atoms): 2,131 to 3,813 s each on 32 vCPUs (AMD EPYC, Intel Xeon).", "a PBEsol single point in VASP, on the coarse mesh, 7 runs (107 to 109 atoms): 480 to 692 s each on 16 vCPUs (AMD EPYC, Intel Xeon).", "a RPBE single point in VASP, on the coarse mesh, 7 runs (107 to 109 atoms): 524 to 1,094 s each on 16 vCPUs (AMD EPYC, Intel Xeon).", "a search for forms and paths with the learned potential PET-OMat-S 1.0, which only proposes structures (109 atoms): 671 s on 8 vCPUs (AMD EPYC).", "a search for forms and paths with the learned potential PET-MAD-S 1.6, which only proposes structures (109 atoms): 271 s on 8 vCPUs (AMD EPYC).", "the choice of the next runs, with any further paths from the learned potential PET-OMat-S 1.0, 4 runs: 2 s each on 4 vCPUs (AMD EPYC, Intel Xeon).", "a r²SCAN single point in VASP, to screen a proposed structure, 17 runs (107 to 109 atoms): 332 to 643 s each on 16 vCPUs (AMD EPYC, Intel Xeon).", "a r²SCAN relaxation in VASP, with the guest's force constants, 5 runs (108 to 109 atoms): 1,218 to 2,657 s each on 32 vCPUs (AMD EPYC, Intel Xeon).", "a r²SCAN search for a saddle in VASP, with the guest's force constants and a descent to its ends (109 atoms): 1,945 s on 32 vCPUs (Intel Xeon).", "PBEsol single points in VASP, with and without spin, 4 runs (108 to 109 atoms): 1,005 to 1,602 s each on 16 vCPUs (AMD EPYC, Intel Xeon).", "a search for single sites' forms with the learned potential PET-MAD-S 1.6, which only proposes structures, 2 runs (107 atoms): 390 to 628 s each on 4 vCPUs (AMD EPYC).", "a search for single sites' forms with the learned potential PET-OMat-S 1.0, which only proposes structures, 2 runs (107 atoms): 212 to 390 s each on 4 vCPUs (AMD EPYC).", "a r²SCAN relaxation in VASP, 2 runs (107 atoms): 842 to 882 s each on 32 vCPUs (AMD EPYC).", "a search for the guest's forms at a vacancy with the learned potential PET-OMat-S 1.0, which only proposes structures, 4 runs (108 atoms): 108 to 217 s each on 8 vCPUs (AMD EPYC, Intel Xeon).", "a search for the guest's forms at a vacancy with the learned potential PET-MAD-S 1.6, which only proposes structures, 2 runs (108 atoms): 248 to 282 s each on 8 vCPUs (AMD EPYC)."]}